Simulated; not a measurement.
{"material": "P-3m1 PtS₂(0001) on Cmcm CaSO₄(100)", "family": "junctions of semiconductors and insulators", "design": {"substrate": "CaSO4", "film": "PtS2", "fit": 1}, "method": "One abrupt interface between two stoichiometric slabs in vacuum, at 0 K, with the film strained to the substrate. Indices are on the axes of each space group's standard setting. Each crystal was relaxed beforehand in r²SCAN+rVV10 in VASP. The learned potential PET-MAD ranked its faces and endings, and with D3 chose the arrangement, and but for magnetic metals and some other magnets set the film's thinning and inner displacements and each slab's far face, which DFT holds as they are. r²SCAN+rVV10 in our DFT code (PAW, 480 eV, dipole correction) relaxed up to 6 Å on each side of the interface, and the same atoms of each slab alone, for up to three pairs of endings. The values are those of the pair with the highest work of separation less the cost of its two cuts, which is the potential's less what the bare slabs gain in DFT. Band edges are those of the unstrained bulk crystals in HSE06, plus any spin–orbit shift from r²SCAN in VASP, lined up by the atoms' potentials in each slab's middle, and followed to the interface along any field there.", "check_against_measurements": {"summary": "The valence offsets were compared with published measurements on 103 pairs, whatever face was measured, and the conduction offsets on 40, many of them derived from measured gaps. They were 0.91 and 0.93 eV off (root mean square). Half of the valence offsets were within 0.38 eV, but 19 missed by over 1 eV, and the worst by 3.9 eV. Sorted afterwards, those with a face that is said to be made neutral by a partly filled plane, or with a warning of a field, did no better than predicting no change, and those with a gap of over 6 eV were about 1.2 eV off. The work and the dipole are unchecked. About a fifth of the library was added after this comparison: most of its magnets, ordered alloys and semimetals, every crystal of over 24 atoms, and those with Pr, Nd or a noble gas.", "properties": {"valence offset": {"bar": "missed, with a mean error in a change of 0.92 eV, against a bar of 0.35 and 1.76 for predicting no change", "least_change_taken_as_resolved": "0.95 eV"}, "conduction offset": {"bar": "missed, with a mean error in a change of 0.70 eV, against a bar of 0.35 and 1.42 for predicting no change", "least_change_taken_as_resolved": "0.95 eV"}}}, "warnings": ["Nothing tests how far the two crystals would react in time, or whether this interface could be grown. Other faces, endings or oxygen contents can give very different values."], "substrate": {"formula": "CaSO4", "space_group": "Cmcm", "lattice_lengths_A": [6.945, 6.18, 6.971], "face": "(100)", "cells_in_the_ending": 1, "outer_planes_before_relaxing": "O₂, Ca₂S₂O₄ at 1.2 Å, O₂ at 2.4 Å", "on_the_relaxed_bare_face": "each element's outermost atom lies at a depth of 0.0 Å for O, 1.1 Å for S and 1.2 Å for Ca", "hse06_gap_eV": 8.22, "r2scan_rvv10_gap_without_spin_orbit_coupling_eV": 6.95, "spin_orbit_coupling_included": false, "bare_ionisation_energy_eV": 8.86, "bare_electron_affinity_eV": 0.65}, "film": {"formula": "PtS2", "space_group": "P-3m1", "lattice_lengths_A": [3.556, 3.556, 5.094], "face": "(0001)", "cells_in_the_ending": 1, "outer_planes_before_relaxing": "S, Pt at 1.2 Å, S at 2.5 Å", "on_the_relaxed_bare_face": "each element's outermost atom lies at a depth of 0.0 Å for S and 1.3 Å for Pt", "note": "The lattice lengths are the unstrained crystal's, and the bare levels the strained film's.", "hse06_gap_eV": 1.2, "r2scan_rvv10_gap_without_spin_orbit_coupling_eV": 0.73, "spin_orbit_coupling_included": true, "bare_ionisation_energy_eV": 5.96, "bare_electron_affinity_eV": 4.76}, "fit": "4 cells of PtS₂(0001) on 1 of CaSO₄(100), with [1-100] along [010], in 43.1 Å² and 132 atoms; the film is strained by +0.3% and −2.0% in the plane and +1.3% along its normal", "values": {"valence_offset_eV": 2.92, "conduction_offset_eV": -4.1, "work_of_separation_J_per_m2": 0.32, "shortest_distance_across_A": 3.07, "interface_dipole_eV": 0.01, "alignment": "straddling (type I), with the lower conduction edge in PtS₂ and the higher valence edge in PtS₂"}, "standard_errors": {}, "definitions": {"valence_offset_eV": "The film's valence edge less the substrate's.", "conduction_offset_eV": "The film's conduction edge less the substrate's.", "work_of_separation_J_per_m2": "The energy to part the interface into two relaxed slabs, with the film still strained.", "shortest_distance_across_A": "The shortest distance between an atom of the substrate and one of the film.", "interface_dipole_eV": "How far joining raises the film's levels against the substrate's, from where a common vacuum level puts them."}, "search": ["the learned potential PET-MAD, with D3's dispersion, relaxed 32 placings, and has a work of separation of 0.32 J/m² for this one", "CaSO₄ ends, before relaxing and in one cell of its face, in O₂, Ca₂S₂O₄ at 1.2 Å, O₂ at 2.4 Å", "PtS₂ ends, before relaxing and in one cell of its face, in S, Pt at 1.2 Å, S at 2.5 Å"], "other_endings": [], "bonding": "shortest distance across 3.07 Å (S–O, the film's atom first); contacts within 1.17 times their covalent radii and 0.7 Å of both atoms' shortest: none", "structure": {"cell_A": [[6.18, 0.0, 0.0], [0.0, 6.971, 0.0], [0.0, 0.0, 60.48]], "symbols": "O O Ca Ca S S O O O O O O O O Ca Ca S S O O O O O O O O Ca Ca S S O O O O O O O O Ca Ca S S O O O O O O O O Ca Ca S S O O O O O O O O Ca Ca S S O O O O O O S Pt S S Pt S S Pt S S Pt S S Pt S S Pt S S Pt S S Pt S S Pt S S Pt S S Pt S S Pt S S Pt S S Pt S S Pt S S Pt S S Pt S S Pt S S Pt S S Pt S", "substrate_atoms": 72, "positions_from_the_learned_potential_A": [[0.05, 5.23, 7.68], [6.13, 1.75, 7.68], [4.07, 1.74, 8.93], [2.11, 5.23, 8.93], [0.93, 1.75, 8.75], [5.25, 5.23, 8.75], [4.33, 4.06, 8.69], [1.85, 2.92, 8.69], [1.85, 0.57, 8.69], [4.33, 6.4, 8.69], [0.19, 1.74, 10.04], [6.0, 5.23, 10.04], [3.03, 5.23, 11.13], [3.15, 1.74, 11.13], [0.92, 1.74, 12.31], [5.26, 5.23, 12.31], [4.03, 1.74, 12.32], [2.15, 5.23, 12.32], [1.27, 4.05, 12.31], [4.91, 2.93, 12.31], [4.91, 0.56, 12.31], [1.27, 6.41, 12.32], [3.16, 1.74, 13.52], [3.02, 5.23, 13.52], [6.11, 5.23, 14.61], [0.07, 1.74, 14.61], [4.01, 1.74, 15.8], [2.17, 5.23, 15.8], [0.94, 1.74, 15.8], [5.24, 5.23, 15.8], [4.36, 4.05, 15.8], [1.82, 2.92, 15.8], [1.82, 0.56, 15.8], [4.36, 6.41, 15.8], [0.07, 1.74, 16.99], [6.11, 5.23, 16.99], [3.02, 5.23, 18.08], [3.16, 1.74, 18.08], [0.92, 1.74, 19.27], [5.26, 5.23, 19.27], [4.03, 1.74, 19.27], [2.15, 5.23, 19.27], [1.27, 4.05, 19.27], [4.91, 2.92, 19.27], [4.91, 0.56, 19.27], [1.27, 6.41, 19.27], [3.16, 1.74, 20.46], [3.02, 5.23, 20.46], [6.11, 5.23, 21.56], [0.07, 1.74, 21.56], [4.01, 1.74, 22.74], [2.17, 5.23, 22.74], [0.93, 1.74, 22.75], [5.24, 5.23, 22.75], [4.36, 4.04, 22.76], [1.82, 2.93, 22.76], [1.82, 0.56, 22.76], [4.36, 6.41, 22.76], [0.05, 1.74, 23.94], [6.12, 5.23, 23.94], [2.91, 5.23, 25.01], [3.27, 1.74, 25.01], [0.95, 1.74, 26.18], [5.22, 5.23, 26.15], [4.02, 1.74, 26.29], [2.15, 5.22, 26.29], [1.24, 4.05, 26.35], [4.93, 2.91, 26.36], [4.94, 0.57, 26.37], [1.24, 6.4, 26.35], [3.03, 1.74, 27.37], [3.14, 5.22, 27.36], [0.14, 3.47, 52.8], [5.27, 1.72, 51.55], [1.14, 1.72, 50.32], [0.07, 3.48, 47.66], [5.21, 1.74, 46.42], [1.08, 1.73, 45.17], [0.07, 3.48, 42.5], [5.21, 1.74, 41.26], [1.08, 1.73, 40.01], [0.07, 3.48, 37.34], [5.21, 1.74, 36.1], [1.08, 1.73, 34.85], [0.02, 3.47, 32.2], [5.15, 1.73, 30.97], [0.99, 1.73, 29.71], [0.14, 6.95, 52.8], [5.27, 5.21, 51.55], [1.14, 5.21, 50.32], [0.07, 6.96, 47.66], [5.21, 5.22, 46.42], [1.08, 5.22, 45.17], [0.07, 6.96, 42.5], [5.21, 5.22, 41.26], [1.08, 5.22, 40.01], [0.07, 6.96, 37.34], [5.21, 5.22, 36.1], [1.08, 5.22, 34.85], [0.02, 6.96, 32.2], [5.14, 5.22, 30.98], [0.99, 5.22, 29.72], [3.23, 5.21, 52.8], [2.18, 3.47, 51.55], [4.23, 3.47, 50.32], [3.16, 5.22, 47.66], [2.12, 3.48, 46.42], [4.17, 3.48, 45.17], [3.16, 5.22, 42.5], [2.12, 3.48, 41.26], [4.17, 3.48, 40.01], [3.16, 5.22, 37.34], [2.12, 3.48, 36.1], [4.17, 3.48, 34.85], [3.08, 5.22, 32.18], [2.06, 3.48, 30.95], [4.12, 3.48, 29.73], [3.23, 1.73, 52.8], [2.18, 6.95, 51.55], [4.23, 6.95, 50.32], [3.16, 1.74, 47.66], [2.12, 6.96, 46.42], [4.17, 6.96, 45.17], [3.16, 1.74, 42.5], [2.12, 6.96, 41.26], [4.17, 6.96, 40.01], [3.16, 1.74, 37.34], [2.12, 6.96, 36.1], [4.17, 6.96, 34.85], [3.09, 1.73, 32.18], [2.05, 6.96, 30.94], [4.12, 6.96, 29.73]], "relaxed_positions_A": [[0.05, 5.23, 7.68], [6.13, 1.75, 7.68], [4.07, 1.74, 8.93], [2.11, 5.23, 8.93], [0.93, 1.75, 8.75], [5.25, 5.23, 8.75], [4.33, 4.06, 8.69], [1.85, 2.92, 8.69], [1.85, 0.57, 8.69], [4.33, 6.4, 8.69], [0.19, 1.74, 10.04], [6.0, 5.23, 10.04], [3.03, 5.23, 11.13], [3.15, 1.74, 11.13], [0.92, 1.74, 12.31], [5.26, 5.23, 12.31], [4.03, 1.74, 12.32], [2.15, 5.23, 12.32], [1.27, 4.05, 12.31], [4.91, 2.93, 12.31], [4.91, 0.56, 12.31], [1.27, 6.41, 12.32], [3.16, 1.74, 13.52], [3.02, 5.23, 13.52], [6.11, 5.23, 14.61], [0.07, 1.74, 14.61], [4.01, 1.74, 15.8], [2.17, 5.23, 15.8], [0.94, 1.74, 15.8], [5.24, 5.23, 15.8], [4.36, 4.05, 15.8], [1.82, 2.92, 15.8], [1.82, 0.56, 15.8], [4.36, 6.41, 15.8], [0.07, 1.74, 16.99], [6.11, 5.23, 16.99], [3.02, 5.23, 18.08], [3.16, 1.74, 18.08], [0.92, 1.74, 19.27], [5.26, 5.23, 19.27], [4.03, 1.74, 19.27], [2.15, 5.23, 19.27], [1.27, 4.05, 19.27], [4.91, 2.92, 19.27], [4.91, 0.56, 19.27], [1.27, 6.41, 19.27], [3.16, 1.74, 20.46], [3.02, 5.23, 20.46], [6.11, 5.23, 21.56], [0.07, 1.74, 21.56], [4.02, 1.74, 22.75], [2.16, 5.23, 22.75], [0.94, 1.74, 22.75], [5.24, 5.23, 22.75], [4.35, 4.04, 22.75], [1.83, 2.92, 22.75], [1.83, 0.56, 22.75], [4.35, 6.41, 22.75], [0.07, 1.74, 23.95], [6.11, 5.23, 23.94], [2.91, 5.23, 25.01], [3.28, 1.74, 25.01], [0.97, 1.74, 26.19], [5.22, 5.22, 26.16], [4.04, 1.74, 26.29], [2.15, 5.22, 26.29], [1.24, 4.05, 26.35], [4.95, 2.91, 26.35], [4.95, 0.57, 26.35], [1.24, 6.4, 26.35], [3.05, 1.74, 27.37], [3.14, 5.22, 27.37], [0.17, 3.47, 52.9], [5.3, 1.72, 51.65], [1.17, 1.72, 50.41], [0.1, 3.48, 47.76], [5.24, 1.74, 46.52], [1.11, 1.73, 45.27], [0.1, 3.48, 42.6], [5.24, 1.74, 41.36], [1.11, 1.73, 40.11], [0.1, 3.48, 37.44], [5.24, 1.74, 36.2], [1.11, 1.73, 34.95], [0.01, 3.47, 32.19], [5.13, 1.73, 30.95], [0.97, 1.73, 29.67], [0.17, 6.95, 52.9], [5.3, 5.21, 51.65], [1.17, 5.21, 50.41], [0.1, 6.96, 47.76], [5.24, 5.22, 46.52], [1.11, 5.22, 45.27], [0.1, 6.96, 42.6], [5.24, 5.22, 41.36], [1.11, 5.22, 40.11], [0.1, 6.96, 37.44], [5.24, 5.22, 36.2], [1.11, 5.22, 34.95], [0.01, 6.97, 32.19], [5.13, 5.22, 30.97], [0.96, 5.22, 29.69], [3.26, 5.21, 52.9], [2.21, 3.47, 51.65], [4.26, 3.47, 50.41], [3.19, 5.22, 47.76], [2.15, 3.48, 46.52], [4.2, 3.48, 45.27], [3.19, 5.22, 42.6], [2.15, 3.48, 41.36], [4.2, 3.48, 40.11], [3.19, 5.22, 37.44], [2.15, 3.48, 36.2], [4.2, 3.48, 34.95], [3.06, 5.22, 32.16], [2.04, 3.48, 30.91], [4.11, 3.48, 29.7], [3.26, 1.73, 52.9], [2.21, 6.95, 51.65], [4.26, 6.95, 50.41], [3.19, 1.74, 47.76], [2.15, 6.96, 46.52], [4.2, 6.96, 45.27], [3.19, 1.74, 42.6], [2.15, 6.96, 41.36], [4.2, 6.96, 40.11], [3.19, 1.74, 37.44], [2.15, 6.96, 36.2], [4.2, 6.96, 34.95], [3.07, 1.73, 32.16], [2.04, 6.96, 30.91], [4.11, 6.96, 29.7]], "largest_force_eV_per_A": 0.056}, "run_times": ["structure search with the learned potential PET-MAD and D3 (132 atoms): 257 s on 16 vCPUs (Intel Xeon).", "r²SCAN+rVV10 potentials and edges of a bulk crystal in our DFT code, 2 runs (3 to 12 atoms): 4 to 5 s each on 16 vCPUs (AMD EPYC).", "HSE06 band edges of a bulk crystal in our DFT code, 2 runs (3 to 12 atoms): 6 to 8 s each on 16 vCPUs (AMD EPYC, Intel Xeon).", "r²SCAN+rVV10 relaxation of a slab in our DFT code, 3 runs (60 to 132 atoms): 38 to 268 s each on 16 vCPUs (AMD EPYC).", "r²SCAN+rVV10 single point of a slab in our DFT code, 3 runs (60 to 132 atoms): 44 to 196 s each on 16 vCPUs (AMD EPYC)."]}